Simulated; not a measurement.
{"property": "local vibrational modes of a defect", "host": "wurtzite GaN", "formula": "GaN", "defect": "Sc on a site of Ga paired with an interstitial N", "symbol": "Sc_Ga–N_i", "charge": "0", "space_group_of_the_host": "P6_3mc", "series": ["Local modes of an interstitial N paired with another defect, in wurtzite GaN", "Local modes of Sc_Ga–N_i in wurtzite GaN, by charge", "Local modes of Sc_Ga–N_i(0) across hosts"], "method": "Every value is calculated by DFT, and not measured, in the plane-wave PAW program VASP 6.6.1, and is in the meta-GGA r²SCAN unless it's under another method's name. The cell has 72 sites, on the lattice of r²SCAN in our DFT code, with one mean-value k-point, a cutoff of 500 eV and the PAW files Ga_d_GW, N_GW_new and Sc_sv_GW. Each run began with a rough one in PBEsol. The form and spin that it starts from were the lowest at this charge in HSE06, in a search of many sites, shapes and spins in our DFT code, on an earlier build, in which this charge is stable for some Fermi levels. That leaves out states whose carrier spreads into the host's bands. Such a search misses a lower form in about 4% of cases. r²SCAN relaxed that start, and moved the light atom (N#1) by ±0.02 Å along three axes. The other force constants began as the perfect supercell's in r²SCAN, with guessed springs for new bonds. Those that a local mode needs were then calculated, by further moves along it, until at least 95% of it lay along calculated moves. That analysis is by our own code. To compare methods, the screened hybrid HSE06 and the GGAs PBEsol and RPBE were each set to relax the defect in that cell, and to move it there along the highest of those modes, up to three (only the highest of a degenerate set), allowing for a small change in their shape. All keep that one lattice. Each method's own would change its values. There is no dispersion term, spin–orbit coupling, temperature or zero-point expansion of the lattice.", "lab_check": "For modes of heavier atoms, r²SCAN passed a check against 45 measured lines in semiconductors, with none in an oxide. It found no mode for one. Its harmonic values of the rest were 2.0% off on average and 9% at worst, and its changes between defects in one host were 8% off, with the right sign in 269 of the 270 that were over 3%. HSE06 was about 2% off, and PBEsol and RPBE 3 to 4% too low. Over both H and heavier atoms, 45 isotope shifts were 4.6% off. Most of the measured lines were read in abstracts, reviews and tables, and no mode in a gap of the host's bands was among them.", "known_error": "In 95 defects in oxides, nitrides and other crystals with wide gaps, a cell of about twice this size changed local modes by 0.5% on average and 2.6% at most, but for one that relaxed otherwise. A 2×2×2 k-mesh changed those of about 120 defects by 0.2% on average and 3% at most. Harder PAW files at 950 eV changed 115 defects' modes by 0.5% on average and 7% at most. Moving every atom changed three defects' by at most 0.2%. A mode near a band's edge can count as local in one cell and not in another, and one can be missed if it's weakly localised, above all in a gap, or if it lies mostly on a displaced neighbour. Under 1,000 cm⁻¹ HSE06's values, which come from its forces, are now and then rough. ", "definitions": "A local mode here lies outside the perfect crystal's phonon bands (over 1% above their top, or in a gap and 2.5% clear of them), and has at least 30% of its kinetic energy on the light atoms and their neighbours. The defect's other atoms may have modes of their own, which are given apart, and only where they were calculated and lie over 2% above the bands. The point group is that of the atoms within about 3 Å of the defect, to 0.05 Å. Modes that it makes degenerate are given as one, at their mean, since the cell's shape and its k-points can split them, and can lower the point group too. Wavenumbers are harmonic unless they're called anharmonic, and are for each element's commonest isotope. Whether a mode shows in infrared absorption or Raman scattering isn't calculated. A light atom's force constants and own wavenumbers are with every other atom held, along its three principal axes, and aren't lines of a spectrum. Its quartiles are those of the wavenumbers among which its kinetic energy along that axis is shared once all atoms move. Inside the host's bands these are rough, since they rest mostly on the perfect crystal's force constants, and are no sharp lines. A small v is a vacancy.", "structure_in_r²SCAN": {"shape": "One Sc lies on a 4-fold site of Ga, with 5 N at 2.00 to 2.16 Å. One N lies 0.74 Å from a 4-fold site of N, with 1 N at 1.34 Å, 1 Ga at 1.84 Å and 1 Sc at 2.00 Å. Those two atoms are 2.00 Å apart. Of the host's other atoms, these have drawn apart: Ga–N from 1.95 to 2.96 Å.", "point_group": "C1, but within 0.15 Å of Cs", "atoms_Å": {"N#1": "0.000 0.000 0.000", "N#2": "-1.132 0.693 0.193", "Ga#3": "1.311 -0.725 1.065", "Sc#4": "-0.595 0.373 -1.874"}, "largest_force_left_eV/Å": 0.004}, "electrons_in_r²SCAN": {"net_spin_μB": 1, "moments_in_the_atoms'_spheres_μB": {"N#1": 0.45, "N#2": 0.16}, "least_gap_within_one_spin_at_the_k_point_eV": 1.45, "energies_of_other_net_spins_above_it_unrelaxed_eV": {"3 μB": 3.03}}, "top_of_the_host's_phonon_bands_in_r²SCAN": "742 cm⁻¹, from the force constants of a perfect cell of 156 sites. Those lack the long-range field of the longest longitudinal optical waves, which may lie higher, or in a gap. Without that field a gap among the optical bands can also close, and a mode in it then isn't listed.", "local_modes": [{"r²SCAN_wavenumber_cm⁻¹": 1289, "degeneracy": 1, "lies": "74% above the host's phonon bands", "motion": "It mainly stretches N#2–N#1.", "shares_of_its_kinetic_energy": {"N#1": 0.59, "N#2": 0.4}, "moves_for_a_longest_of_1": {"N#1": "0.86 -0.51 0.04", "N#2": "-0.69 0.43 0.16"}, "changes_of_bonds_with_those_moves": {"N#1–N#2": 1.81, "N#1–Ga#3": -0.87, "N#1–Sc#4": 0.41}, "direction_of_N#1's_move": "88° from the c axis", "isotopes_in_r²SCAN": [{"change": "¹⁵N in place of ¹⁴N at N#1", "wavenumber_cm⁻¹": 1263, "shift_cm⁻¹": -25.4}, {"change": "¹⁵N in place of ¹⁴N at N#2", "wavenumber_cm⁻¹": 1271, "shift_cm⁻¹": -17.2}], "by_method_cm⁻¹": {"r²SCAN": 1289, "HSE06": 1345, "PBEsol": 1283, "RPBE": 1265}, "methods'_range_as_%_of_their_mean": 6.2}, {"r²SCAN_wavenumber_cm⁻¹": 793, "degeneracy": 1, "lies": "7% above the host's phonon bands", "motion": "N#1 moves to and fro between Ga#3 and Sc#4, lengthening one distance as it shortens the other: an asymmetric stretch.", "shares_of_its_kinetic_energy": {"N#1": 0.66, "N#2": 0.16, "Sc#4": 0.07, "Ga#3": 0.03}, "moves_for_a_longest_of_1": {"N#1": "0.28 -0.15 0.95", "N#2": "0.35 -0.24 -0.24", "Ga#3": "-0.06 0.04 -0.06", "Sc#4": "-0.08 0.05 -0.16"}, "changes_of_bonds_with_those_moves": {"N#1–N#2": -0.28, "N#1–Ga#3": -0.9, "N#1–Sc#4": 1.18}, "direction_of_N#1's_move": "18° from the c axis", "isotopes_in_r²SCAN": [{"change": "¹⁵N in place of ¹⁴N at N#1", "wavenumber_cm⁻¹": 776, "shift_cm⁻¹": -17.1}, {"change": "¹⁵N in place of ¹⁴N at N#2", "wavenumber_cm⁻¹": 789, "shift_cm⁻¹": -4.2}], "by_method_cm⁻¹": {"r²SCAN": 793, "HSE06": 801, "PBEsol": 782, "RPBE": 781}, "methods'_range_as_%_of_their_mean": 2.5}, {"r²SCAN_wavenumber_cm⁻¹": 397, "degeneracy": 1, "lies": "in the gap between the host's phonon bands, from 342 to 538 cm⁻¹", "shares_of_its_kinetic_energy": {"N#2": 0.38, "Ga#3": 0.22, "N#1": 0.17, "Sc#4": 0.1}, "moves_for_a_longest_of_1": {"N#1": "-0.49 0.27 0.38", "N#2": "-0.71 0.43 -0.56", "Ga#3": "0.27 -0.15 0.14", "Sc#4": "-0.09 0.06 -0.27"}, "changes_of_bonds_with_those_moves": {"N#1–N#2": 0.14, "N#1–Ga#3": 0.57, "N#1–Sc#4": 0.45}, "isotopes_in_r²SCAN": [{"change": "¹⁵N in place of ¹⁴N at N#1", "wavenumber_cm⁻¹": 394, "shift_cm⁻¹": -2.3}], "by_method_cm⁻¹": {"r²SCAN": 397, "HSE06": 401, "PBEsol": 388, "RPBE": 385}, "methods'_range_as_%_of_their_mean": 4.0}], "light_atoms_in_r²SCAN": [{"atom": "N#1", "neighbours_Å": {"N#2": 1.342, "Ga#3": 1.838, "Sc#4": 2.001}, "principal_axes": [{"axis": "-0.84 0.50 -0.19", "force_constant_eV/Å²": 56.3, "own_wavenumber_cm⁻¹": 1046, "quartiles_cm⁻¹": [610, 1290, 1290]}, {"axis": "-0.15 0.11 0.98", "force_constant_eV/Å²": 22.0, "own_wavenumber_cm⁻¹": 654, "quartiles_cm⁻¹": [350, 790, 790]}, {"axis": "0.51 0.86 -0.02", "force_constant_eV/Å²": 1.06, "own_wavenumber_cm⁻¹": 144, "quartiles_cm⁻¹": [50, 50, 50]}]}], "bonds_by_method_Å": {"N#1–N#2": {"r²SCAN": 1.342, "HSE06": 1.332, "PBEsol": 1.339, "RPBE": 1.347}}, "host_crystal": {"primitive_cell_Å": ["3.1839 0.0000 0.0000", "-1.5920 2.7574 0.0000", "0.0000 0.0000 5.1846"], "supercell_matrices": {"72 sites": [[-2, 1, 1], [2, -1, 1], [3, 3, 1]]}}, "run_times": ["r²SCAN relaxation, force constants and local modes, in VASP, in the small cell (73 atoms): 6,592 s on 16 vCPUs (Intel Xeon).", "HSE06 relaxation and displacements, in VASP, in the small cell (73 atoms): 5,055 s on 32 vCPUs (AMD EPYC).", "PBEsol relaxation and displacements, in VASP, in the small cell (73 atoms): 1,310 s on 16 vCPUs (AMD EPYC).", "RPBE relaxation and displacements, in VASP, in the small cell (73 atoms): 1,040 s on 16 vCPUs (Intel Xeon).", "r²SCAN single point at another spin, in VASP, in the small cell (73 atoms): 207 s on 16 vCPUs (AMD EPYC)."]}